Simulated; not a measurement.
{"reaction": "Hf(N(CH3)2)3Cp + CH3OH → Hf(N(CH3)2)3(CH3O) + CpH", "what": "Protolysis in the gas: the CH3O of CH3OH takes the place of Cp on Hf, and that leaves with its H.", "abbreviations": {"CpH": "cyclopentadiene, C5H6", "Cp": "cyclopentadienyl, C5H5"}, "about": "One reaction of two uncharged molecules in the gas. The first is a precursor for atomic layer or chemical vapour deposition, a fragment of one or the product of its earlier exchanges, and the other a co-reactant, etchant, by-product or radical that it may meet. Such reactions run where doses overlap, and are only analogues of those on a surface. The reaction was listed by rule, so the same pair may react faster in another way, and its molecules may never have been made. Each is taken as a monomer, though some, such as BH3 and many of Al's, dimerise. Formulas show which atoms are joined, and no multiple bonds.", "method": {"program": "PySCF 2.15.1, in Gaussian basis sets with density fitting. Elements beyond Kr have scalar-relativistic core potentials, and lighter ones no relativity.", "search": "The learned potential OrbMol-v2 searched each molecule's shapes, conformers and spins. It sought the path from random guesses with the bonds half made, and by drawing the free molecules together, and followed each saddle down on both sides. Isomers of one complex are taken to interconvert freely.", "structures": "The lowest few forms of each molecule and the lowest path's saddles were relaxed in ωB97X-D3(BJ), in def2-TZVP with def2-SVP on C and H. So were that path's intermediates, and the reactants' complex and the deepest one where the potential binds them by over 34 kJ/mol, in one whole spin. That functional also gave the harmonic vibrations (by finite differences), the dipoles, the Mayer bond orders and the Hirshfeld charges, whose free atoms are spherical, spin-restricted Hartree–Fock ones.", "energies": "Single points on those structures in def2-TZVPD, with no counterpoise correction. ωB97M-V is the main method, and each molecule has the spin that is lowest in it. Open shells are unrestricted, and so is a singlet saddle, pair's complex or molecule with a partly filled d shell, where ωB97X-D3(BJ) finds that lower. Those states were tested for stability only in that functional, from which the others start. The d⁰ molecules of Cr, Ru and Os were tested too, unless a doubt says otherwise, but are taken as open shells only where all four functionals prefer that by 8 kJ/mol or more, since exact exchange favours it. Other singlet molecules are restricted and untested. r²SCAN has no exact exchange, and usually puts barriers too low. Spin–orbit coupling is left out, but for the levels of free O, OH and halogen atoms, which are from separate first-order PBE0 runs in our DFT code.", "thermal_terms": "Ideal gases at 1 bar, of rigid rotors with unscaled harmonic vibrations, each in one conformer. The entropy of modes under about 100 cm⁻¹ is damped by Grimme's formula. All the methods share these terms.", "rates": "Transition-state theory from the free reactants over each saddle, with Eckart's tunnelling. That is in series with their meeting, as hard spheres 5 Å across, and with the products' parting, by detailed balance with such a meeting (or for a single product, with its falling apart at kT/h). They're forward rates, in the limit of high pressure, with any complex in a steady state. An error of 10 kJ/mol changes one eightfold at 300 °C. The shared entropies' error can be tenfold too, and isn't in the spread."}, "known_errors": ["Against measurements on small molecules, ωB97M-V missed three of our five marks. Its reaction enthalpies are off by 7 kJ/mol on average (8%) in 27 cases with no transition metal, which passed, and by 20 (24%) in 14 with one, which missed. Its 16 rates of abstraction are off threefold on average, which passed. Its 12 other rates are off twentyfold, and their changes between like cases by 106%, which missed. The worst are its only two of transition metals: Ti(NMe2)4 with NH3 is ten million times too slow, for no known reason, and Fe(CO)4 with H2, which changes spin, 20,000 times too fast. Its 20 activation energies are off by 7 kJ/mol (42%), which missed. In that order CCSD(T), which lacks that Ti case, is off by 6%, 16%, elevenfold, eightfold and 21%. Four more cases have no calculated rate. Nearly all the rates are of silanes and germanes, and none is of Mo, W, Ru, Rh or Ir, nor of an exchange between centres, a silylation, an addition to an oxo or a transfer of O.", "In 47 random cases with a rate, most of them small, a separate search from other random starts gave one over ten times higher in 1 (2%), by 300,000 times, and over ten times lower in 2.", "DFT refines only the potential's lowest saddle for a stage, unless that fails. "], "molecules": {"Hf(N(CH3)2)3Cp": {"spin": "singlet", "reacting_bonds": ["Hf–C 2.51 Å, order 0.35; summed over that group's 5 donor atoms, 1.60"], "charges_e": ["Hf +0.63"], "dipole_D": 0.23, "symmetry_number": 1}, "CH3OH": {"spin": "singlet", "reacting_bonds": ["H–O 0.96 Å, order 0.98"], "dipole_D": 1.78, "symmetry_number": 1}, "Hf(N(CH3)2)3(CH3O)": {"spin": "singlet", "reacting_bonds": ["Hf–O 1.95 Å, order 1.00"], "charges_e": ["Hf +0.73"], "dipole_D": 0.39, "symmetry_number": 3}, "CpH": {"spin": "singlet", "reacting_bonds": ["H–C 1.11 Å, order 0.92"], "dipole_D": 0.49, "symmetry_number": 2}}, "reaction_enthalpy_at_298_K_kJ_mol": {"ωB97M-V": 12.7, "PW6B95-D3(BJ)": 19.2, "PBE0-D3(BJ)": 11.2, "r²SCAN-D4": 4.3, "range": "14.9 kJ/mol, 126% of their mean size", "signs": "agree"}, "of_which_zero_point_kJ_mol": -6.4, "reaction_entropy_at_298_K_J_mol_K": 36.1, "ωB97M-V_reaction_free_energy_at_1_bar_kJ_mol": {"100 °C": 0.1, "200 °C": -1.9, "300 °C": -3.7, "400 °C": -5.2}, "paths": [{"whole_spin": "singlet", "tries": 200, "path": "The lowest found. A lower one may exist.", "stages": [{"saddle_between": "the reactants' complex and the products' complex, by descents on the potential, whose saddle is like this one", "imaginary_mode_cm-1": "1119i", "enthalpy_over_the_free_reactants_at_298_K_kJ_mol": {"ωB97M-V": 52.4, "PW6B95-D3(BJ)": 58.3, "PBE0-D3(BJ)": 43.0, "r²SCAN-D4": 29.7, "range": "28.6 kJ/mol, 62% of their mean size", "signs": "agree"}, "of_which_zero_point_kJ_mol": -10.4, "entropy_at_298_K_J_mol_K": -169.7, "parting": ["Hf–C 2.73 Å, order 0.28; summed over that group's 5 donor atoms, 0.57", "H–O 1.29 Å, order 0.34"], "forming": ["Hf–O 2.10 Å, order 0.63", "H–C 1.34 Å, order 0.54"], "charge_on_the_first_reactants_atoms_e": 0.01, "structure_Å": "Hf 0.00 0.00 0.00; C 3.07 0.35 -0.73; H 3.50 1.34 -0.99; H 3.89 -0.26 -0.30; H 2.75 -0.13 -1.67; N 1.96 0.47 0.18; C 2.31 1.09 1.45; H 3.08 0.52 1.99; H 2.68 2.13 1.32; H 1.42 1.14 2.11; C 0.08 3.11 -0.65; H -0.24 3.96 -0.02; H 1.15 2.95 -0.47; H -0.04 3.43 -1.70; N -0.67 1.91 -0.36; C -2.09 2.08 -0.60; H -2.53 2.86 0.05; H -2.63 1.14 -0.40; H -2.30 2.37 -1.65; C -0.89 -2.05 -2.33; H -1.17 -2.71 -1.50; H -1.81 -1.87 -2.93; H -0.20 -2.61 -2.99; N -0.31 -0.82 -1.86; C 0.03 0.06 -2.97; H -0.86 0.35 -3.56; H 0.50 0.99 -2.61; H 0.75 -0.43 -3.66; C 0.34 -2.15 3.04; H 0.57 -1.85 4.06; C -0.98 -2.55 2.56; H -1.79 -2.92 3.19; C -0.81 -2.91 1.17; H -1.60 -3.31 0.53; C 0.48 -2.57 0.79; H 0.92 -2.72 -0.20; C 1.20 -2.11 1.96; H 2.24 -1.79 1.98; C -1.56 0.84 2.62; H -1.35 1.84 2.21; H -0.90 0.67 3.48; H -2.61 0.81 2.96; O -1.33 -0.14 1.62; H -1.30 -1.31 2.16"}], "lowest_complexes_found": [{"what": "the reactants' complex", "enthalpy_over_the_free_reactants_at_298_K_kJ_mol": {"ωB97M-V": -31.0, "PW6B95-D3(BJ)": -28.0, "PBE0-D3(BJ)": -27.8, "r²SCAN-D4": -29.2, "range": "3.2 kJ/mol, 11% of their mean size", "signs": "agree"}, "entropy_at_298_K_J_mol_K": -161.9, "parting": ["Hf–C 2.50 Å, order 0.35; summed over that group's 5 donor atoms, 1.69", "H–O 0.98 Å, order 0.91"], "forming": ["Hf–O 3.40 Å, order 0.13", "H–C 3.02 Å, order 0.00"], "charge_on_the_first_reactants_atoms_e": 0.05}]}], "rates": {"°C": [100, 200, 300, 400], "log10_rate_constant_cm3_per_molecule_and_s": {"ωB97M-V": [-22.3, -20.8, -19.7, -19.0], "PW6B95-D3(BJ)": [-23.1, -21.4, -20.3, -19.4], "PBE0-D3(BJ)": [-21.0, -19.7, -18.9, -18.2], "r²SCAN-D4": [-19.1, -18.3, -17.7, -17.2], "range": [4.0, 3.1, 2.6, 2.2]}, "ωB97M-V_log10_chance_per_collision": [-12.9, -11.4, -10.4, -9.7], "ωB97M-V_limited_at_300_°C_by": "a saddle", "ωB97M-V_tunnelling_factor_at_the_highest_saddle": [2.4, 1.7, 1.4, 1.3]}, "doubts": ["Some of these results are doubtful; see the notes after them."], "notes_on_the_results": {"doubts": ["On the potential the singlet saddle's descent towards the reactants stops in a strained form, about 28 kJ/mol over them. The way between the two wasn't sought, so the barrier may be higher."]}, "run_times": ["search over shapes, conformers and spins, with the learned potential OrbMol-v2, 2 runs (33 to 38 atoms): 143 to 230 s each on 16 vCPUs (AMD EPYC).", "ωB97X-D3(BJ) relaxations and vibrations, and single points in four functionals, in PySCF, 2 runs (33 to 38 atoms): 4,347 to 7,710 s each on 16 vCPUs (AMD EPYC).", "search over shapes, conformers and spins, with the learned potential OrbMol-v2, 2 runs (6 to 11 atoms): 12 to 20 s each on 4 vCPUs (AMD EPYC).", "ωB97X-D3(BJ) relaxations and vibrations, and single points in four functionals, in PySCF, 2 runs (6 to 11 atoms): 31 to 154 s each on 4 vCPUs (AMD EPYC).", "search for a reaction's path, with the learned potential OrbMol-v2 (44 atoms): 4,472 s on 16 vCPUs (AMD EPYC).", "ωB97X-D3(BJ) saddle search and vibrations, and single points in four functionals, in PySCF (44 atoms): 9,940 s on 32 vCPUs (AMD EPYC).", "ωB97X-D3(BJ) relaxation of a complex, its vibrations, and single points in four functionals, in PySCF (44 atoms): 12,385 s on 32 vCPUs (AMD EPYC).", "search for a reaction's path, with the learned potential OrbMol-v2 (44 atoms): 3,096 s on 32 vCPUs (AMD EPYC)."]}